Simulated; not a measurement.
{"material": "P6₃/mmc Lu(10-11) on C2/m GaTe(20-1)", "family": "metals on semiconductors and insulators", "design": {"substrate": "GaTe", "film": "Lu", "fit": 1}, "method": "One abrupt interface between two stoichiometric slabs in vacuum, at 0 K, with the film strained to the substrate. Indices are on the axes of each space group's standard setting. Each crystal was relaxed beforehand in r²SCAN+rVV10 in VASP. The learned potential PET-MAD ranked its faces and endings, and with D3 chose the arrangement, and but for magnetic metals and some other magnets set the film's thinning and inner displacements and each slab's far face, which DFT holds as they are. r²SCAN+rVV10 in our DFT code (PAW, 480 eV, dipole correction) relaxed up to 6 Å on each side of the interface, and the same atoms of each slab alone, for up to three pairs of endings. The values are those of the pair with the highest work of separation less the cost of its two cuts, which is the potential's less what the bare slabs gain in DFT. Band edges are those of the unstrained bulk crystals in HSE06, plus any spin–orbit shift from r²SCAN in VASP, lined up by the atoms' potentials in each slab's middle, and followed to the interface along any field there.", "check_against_measurements": {"summary": "The barriers were compared with published measurements on 249 pairs, whatever face was measured and with a pair's two barriers related by its measured gap, and were 0.45 eV off for electrons and 0.53 for holes (root mean square), with the largest misses on wide gaps. Their differences between two substrates under one metal beat predicting none, though for electrons only narrowly without the gaps of over 5 eV, but those between two metals on one substrate didn't: they were 0.44 eV off against 0.38, though 70% of those measured at 0.2 eV or more had the right sign. The works were compared with those of 62 pairs, mostly from liquid drops on ceramics or glass and then raised by 28% (the median by which the solid metals' calculated surface energies exceed their liquids' measured surface tensions), and were 0.76 J/m² too high on average, most of all on nitrides, SiC and diamond, and their differences were worse than predicting none (1.04 against 0.54 J/m²). The dipole is unchecked. Where two metals' barriers were calculated to differ by 0.65 eV or more, the measured difference was typically a third of that, so a ranking of metals is the calculation's, and may not hold in real contacts. The 25 electron barriers that were calculated at 0.6 eV or less, with 1.5 eV or more for holes, were 0.5 eV too low on average. About a fifth of the library was added after this comparison: most of its magnets, ordered alloys and semimetals, every crystal of over 24 atoms, and those with Pr, Nd or a noble gas. Eleven electron barriers with those metals, seven of them Cr's, were then 0.77 eV off, or 0.43 without Cr on BN, which was 2.2 eV too low. Three more were stopped unfinished.", "properties": {"electron barrier": {"bar": "missed, with an error in a change of substrate of 0.63 eV, against a bar of 0.40 and 1.31 for predicting no change", "least_change_taken_as_resolved": "0.65 eV"}, "hole barrier": {"bar": "missed, with an error in a change of substrate of 0.80 eV, against a bar of 0.40 and 1.71 for predicting no change", "least_change_taken_as_resolved": "0.8 eV"}}, "failed": {"a barrier's change between two metals on one substrate": "an error of 0.44 eV, against a bar of 0.40 and 0.38 for predicting no change", "work of separation": "an error in a change of 1.04 J/m², against a bar of 0.45 and 0.54 for predicting no change"}}, "known_limit": "Against measurements of liquid metals on crystals with a gap, this method's works of separation did worse than predicting no change. They are those of ideal, clean faces, and can be many times the measured ones, above all on diamond, SiC and nitrides. Where our DFT code holds a lanthanide's 4f shell in the core, it uses pslibrary's PAW files with an added f projector. That projector was set by agreement with VASP, so a repeat in VASP isn't wholly independent. Our DFT code often warns that a k-mesh, which is shifted off Γ, lacks the crystal's symmetry. For 107 bulk crystals with that warning, the HSE06 gaps were within 0.1 eV of VASP's. Its effect on the slabs is untested.", "warnings": ["The 4f electrons of Lu are held in the core, as for a trivalent atom, by pslibrary's PAW files with an added f projector that was set by agreement with VASP.", "Nothing tests how far the two crystals would react in time, or whether this interface could be grown. Other faces, endings or oxygen contents can give very different values."], "caution": "Some of these results are doubtful; see the notes after them.", "substrate": {"formula": "GaTe", "space_group": "C2/m", "lattice_lengths_A": [17.613, 4.071, 10.493], "face": "(20-1)", "cells_in_the_ending": 1, "outer_planes_before_relaxing": "Te, Te₂ at 0.8 Å, Ga₂ at 1.5 Å, Ga at 2.4 Å", "on_the_relaxed_bare_face": "each element's outermost atom lies at a depth of 0.0 Å for Te and 1.3 Å for Ga", "hse06_gap_eV": 1.65, "r2scan_rvv10_gap_without_spin_orbit_coupling_eV": 1.33, "spin_orbit_coupling_included": true, "bare_ionisation_energy_eV": 5.04, "bare_electron_affinity_eV": 3.39}, "film": {"formula": "Lu", "space_group": "P6_3/mmc", "lattice_lengths_A": [3.5, 3.5, 5.46], "face": "(10-11)", "cells_in_the_ending": 1, "outer_planes_before_relaxing": "Lu, Lu at 0.4 Å, Lu at 2.7 Å", "note": "The lattice lengths are the unstrained crystal's, and the bare levels the strained film's.", "bare_work_function_eV": 3.54}, "fit": "7 cells of Lu(10-11) on 3 of GaTe(20-1), with [10-1-2] along [010], in 144.6 Å² and 178 atoms; the film is strained by −2.2% and −3.3% in the plane and +2.1% along its normal", "values": {"electron_barrier_eV": 1.16, "hole_barrier_eV": 0.49, "work_of_separation_J_per_m2": 1.71, "shortest_distance_across_A": 2.84, "interface_dipole_eV": -1.0}, "standard_errors": {}, "definitions": {"electron_barrier_eV": "The substrate's conduction edge less the Fermi level.", "hole_barrier_eV": "The Fermi level less the substrate's valence edge.", "work_of_separation_J_per_m2": "The energy to part the interface into two relaxed slabs, with the film still strained.", "shortest_distance_across_A": "The shortest distance between an atom of the substrate and one of the film.", "interface_dipole_eV": "How far joining raises the film's levels against the substrate's, from where a common vacuum level puts them."}, "search": ["the learned potential PET-MAD, with D3's dispersion, relaxed 32 placings, and has a work of separation of 1.69 J/m² for this one", "GaTe ends, before relaxing and in one cell of its face, in Te, Te₂ at 0.8 Å, Ga₂ at 1.5 Å, Ga at 2.4 Å", "Lu ends, before relaxing and in one cell of its face, in Lu, Lu at 0.4 Å, Lu at 2.7 Å"], "other_endings": [], "bonding": "shortest distance across 2.84 Å (Lu–Te, the film's atom first); contacts within 1.17 times their covalent radii and 0.7 Å of both atoms' shortest: Lu–Te 20.1 per nm² at 2.84–3.31 Å, Lu–Ga 9.0 per nm² at 2.95–3.58 Å", "structure": {"cell_A": [[-12.214, 0.0, 0.0], [-6.107, -11.842, 0.0], [0.0, 0.0, 46.08]], "symbols": "Te Te Te Ga Ga Ga Ga Ga Ga Te Te Te Te Te Te Ga Ga Ga Ga Ga Ga Te Te Te Te Te Te Ga Ga Ga Ga Ga Ga Te Te Te Te Te Te Ga Ga Ga Ga Ga Ga Te Te Te Te Te Te Ga Ga Ga Ga Ga Ga Te Te Te Te Te Te Ga Ga Ga Ga Ga Ga Te Te Te Te Te Te Ga Ga Ga Ga Ga Ga Te Te Te Te Te Te Ga Ga Ga Ga Ga Ga Te Te Te Te Te Te Ga Ga Ga Ga Ga Ga Te Te Te Lu Lu Lu Lu Lu Lu Lu Lu Lu Lu Lu Lu Lu Lu Lu Lu Lu Lu Lu Lu Lu Lu Lu Lu Lu Lu Lu Lu Lu Lu Lu Lu Lu Lu Lu Lu Lu Lu Lu Lu Lu Lu Lu Lu Lu Lu Lu Lu Lu Lu Lu Lu Lu Lu Lu Lu Lu Lu Lu Lu Lu Lu Lu Lu Lu Lu Lu Lu Lu Lu", "substrate_atoms": 108, "positions_from_the_learned_potential_A": [[-10.18, -2.72, 6.73], [-10.18, -10.89, 7.45], [-12.22, -6.37, 7.55], [-12.22, -1.63, 8.08], [-10.18, -4.82, 8.34], [-12.22, -10.27, 9.08], [-12.21, -7.94, 9.75], [-12.21, -1.55, 10.49], [-10.18, -4.72, 10.75], [-10.18, -0.01, 11.26], [-10.18, -7.31, 11.38], [-12.21, -3.64, 12.11], [-10.18, -10.0, 14.26], [-12.21, -6.33, 15.0], [-10.18, -1.79, 15.11], [-12.21, -8.92, 15.61], [-12.21, -0.24, 15.89], [-10.18, -5.72, 16.63], [-10.18, -3.38, 17.29], [-12.21, -8.85, 18.03], [-12.21, -0.17, 18.31], [-10.18, -7.3, 18.8], [-12.21, -2.76, 18.92], [-12.21, -10.94, 19.65], [-12.21, -5.45, 21.81], [-10.18, -1.78, 22.54], [-10.1, -9.22, 22.25], [-10.18, -4.45, 23.29], [-11.81, -7.52, 23.51], [-12.21, -0.98, 24.07], [-10.07, -10.52, 24.63], [-10.05, -4.98, 25.72], [-10.94, -7.4, 25.91], [-11.72, -2.8, 26.21], [-12.39, -10.18, 26.14], [-7.45, -8.15, 27.51], [-6.11, -2.72, 6.73], [-6.11, -10.89, 7.45], [-8.14, -6.37, 7.55], [-8.15, -1.63, 8.08], [-6.11, -4.82, 8.34], [-8.15, -10.27, 9.08], [-8.14, -7.94, 9.75], [-8.14, -1.55, 10.49], [-6.11, -4.72, 10.75], [-6.11, -0.01, 11.26], [-6.11, -7.31, 11.38], [-8.14, -3.64, 12.11], [-6.11, -10.0, 14.26], [-8.14, -6.33, 15.0], [-6.11, -1.79, 15.11], [-8.14, -8.92, 15.61], [-8.14, -0.24, 15.89], [-6.11, -5.72, 16.63], [-6.11, -3.38, 17.29], [-8.14, -8.85, 18.03], [-8.14, -0.17, 18.31], [-6.11, -7.3, 18.8], [-8.14, -2.76, 18.92], [-8.14, -10.94, 19.65], [-8.14, -5.45, 21.81], [-6.11, -1.78, 22.54], [-5.95, -9.18, 22.1], [-6.42, -4.34, 23.64], [-8.0, -7.71, 23.02], [-8.14, -1.01, 23.95], [-6.57, -10.42, 24.52], [-7.55, -4.44, 26.19], [-8.41, -8.75, 25.12], [-8.01, -1.52, 26.57], [-7.61, -11.79, 27.12], [-4.98, -5.86, 26.46], [-2.04, -2.72, 6.73], [-14.25, -10.89, 7.45], [-4.07, -6.37, 7.55], [-4.07, -1.63, 8.08], [-14.26, -4.82, 8.34], [-16.29, -10.27, 9.08], [-16.29, -7.94, 9.75], [-4.07, -1.55, 10.49], [-14.25, -4.72, 10.75], [-2.04, -0.01, 11.26], [-14.25, -7.31, 11.38], [-4.07, -3.64, 12.11], [-14.25, -10.0, 14.26], [-4.07, -6.33, 15.0], [-2.04, -1.79, 15.11], [-16.28, -8.92, 15.61], [-4.07, -0.24, 15.89], [-14.25, -5.72, 16.63], [-2.04, -3.38, 17.29], [-16.28, -8.85, 18.03], [-4.07, -0.17, 18.31], [-14.25, -7.3, 18.8], [-4.07, -2.76, 18.92], [-16.28, -10.94, 19.65], [-4.07, -5.45, 21.81], [-2.04, -1.78, 22.54], [-13.87, -8.96, 22.3], [-14.26, -4.43, 23.3], [-16.14, -7.75, 22.84], [-4.07, -1.02, 24.06], [-14.33, -10.5, 24.31], [-14.28, -4.1, 25.82], [-15.9, -7.7, 25.19], [-4.45, -2.27, 26.48], [-16.46, -10.14, 26.13], [-13.69, -6.8, 26.49], [-6.79, -8.28, 39.35], [-10.05, -8.28, 38.92], [-8.19, -9.96, 36.8], [-11.46, -9.96, 36.37], [-9.58, -8.27, 34.12], [-6.74, -9.96, 33.71], [-10.91, -10.05, 31.19], [-8.18, -8.24, 30.96], [-6.15, -10.09, 29.13], [-9.8, -9.83, 27.67], [-12.89, -9.97, 39.35], [-16.15, -9.97, 38.92], [-14.3, -11.66, 36.8], [-17.57, -11.65, 36.37], [-15.69, -9.96, 34.12], [-12.85, -11.65, 33.71], [-17.01, -11.71, 31.6], [-14.23, -9.93, 31.02], [-12.47, -11.71, 28.7], [-15.61, -11.69, 28.58], [-6.79, -1.51, 39.35], [-10.05, -1.51, 38.92], [-8.19, -3.2, 36.8], [-11.46, -3.2, 36.37], [-9.58, -1.5, 34.12], [-6.74, -3.19, 33.71], [-10.95, -3.29, 31.46], [-8.13, -1.51, 31.11], [-6.28, -3.11, 28.78], [-9.51, -3.25, 28.37], [-6.79, -11.66, 39.35], [-10.05, -11.66, 38.92], [-2.09, -1.51, 36.8], [-5.35, -1.5, 36.37], [-9.58, -11.65, 34.12], [-12.85, -1.5, 33.71], [-4.93, -1.5, 31.58], [-8.05, -11.64, 31.32], [-12.3, -1.59, 29.07], [-3.41, -1.18, 28.91], [-6.79, -4.9, 39.35], [-10.05, -4.89, 38.92], [-8.19, -6.58, 36.8], [-11.46, -6.58, 36.37], [-9.58, -4.89, 34.12], [-6.74, -6.58, 33.71], [-11.02, -6.59, 31.39], [-8.14, -4.85, 31.13], [-6.12, -6.3, 29.16], [-9.59, -6.4, 28.34], [-12.89, -3.2, 39.35], [-3.94, -3.2, 38.92], [-14.3, -4.89, 36.8], [-5.35, -4.89, 36.37], [-3.47, -3.2, 34.12], [-12.85, -4.88, 33.71], [-4.81, -4.75, 31.53], [-1.96, -3.2, 31.15], [-12.42, -4.84, 28.57], [-3.32, -4.53, 28.46], [-12.89, -6.59, 39.35], [-3.94, -6.58, 38.92], [-14.3, -8.27, 36.8], [-5.35, -8.27, 36.37], [-3.47, -6.58, 34.12], [-12.85, -8.27, 33.71], [-4.85, -8.24, 31.54], [-14.25, -6.53, 31.07], [-12.4, -8.29, 28.75], [-15.71, -8.12, 28.41]], "relaxed_positions_A": [[-10.18, -2.72, 6.73], [-10.18, -10.89, 7.45], [-12.22, -6.37, 7.55], [-12.22, -1.63, 8.08], [-10.18, -4.82, 8.34], [-12.22, -10.27, 9.08], [-12.21, -7.94, 9.75], [-12.21, -1.55, 10.49], [-10.18, -4.72, 10.75], [-10.18, -0.01, 11.26], [-10.18, -7.31, 11.38], [-12.21, -3.64, 12.11], [-10.18, -10.0, 14.26], [-12.21, -6.33, 15.0], [-10.18, -1.79, 15.11], [-12.21, -8.92, 15.61], [-12.21, -0.24, 15.89], [-10.18, -5.72, 16.63], [-10.18, -3.38, 17.29], [-12.21, -8.85, 18.03], [-12.21, -0.17, 18.31], [-10.18, -7.3, 18.8], [-12.21, -2.76, 18.92], [-12.21, -10.94, 19.65], [-12.21, -5.45, 21.81], [-10.18, -1.78, 22.54], [-10.17, -9.22, 22.17], [-10.18, -4.46, 23.26], [-11.83, -7.53, 23.49], [-12.19, -1.0, 24.04], [-10.09, -10.5, 24.57], [-10.11, -4.94, 25.73], [-10.94, -7.38, 25.94], [-11.74, -2.8, 26.2], [-12.36, -10.22, 26.15], [-7.45, -8.1, 27.31], [-6.11, -2.72, 6.73], [-6.11, -10.89, 7.45], [-8.14, -6.37, 7.55], [-8.15, -1.63, 8.08], [-6.11, -4.82, 8.34], [-8.15, -10.27, 9.08], [-8.14, -7.94, 9.75], [-8.14, -1.55, 10.49], [-6.11, -4.72, 10.75], [-6.11, -0.01, 11.26], [-6.11, -7.31, 11.38], [-8.14, -3.64, 12.11], [-6.11, -10.0, 14.26], [-8.14, -6.33, 15.0], [-6.11, -1.79, 15.11], [-8.14, -8.92, 15.61], [-8.14, -0.24, 15.89], [-6.11, -5.72, 16.63], [-6.11, -3.38, 17.29], [-8.14, -8.85, 18.03], [-8.14, -0.17, 18.31], [-6.11, -7.3, 18.8], [-8.14, -2.76, 18.92], [-8.14, -10.94, 19.65], [-8.14, -5.45, 21.81], [-6.11, -1.78, 22.54], [-5.97, -9.19, 22.02], [-6.38, -4.38, 23.65], [-8.03, -7.73, 22.92], [-8.14, -1.02, 23.94], [-6.53, -10.48, 24.43], [-7.6, -4.43, 26.2], [-8.35, -8.83, 25.0], [-8.06, -1.54, 26.59], [-7.68, -11.81, 26.98], [-4.92, -5.82, 26.48], [-2.04, -2.72, 6.73], [-14.25, -10.89, 7.45], [-4.07, -6.37, 7.55], [-4.07, -1.63, 8.08], [-14.26, -4.82, 8.34], [-16.29, -10.27, 9.08], [-16.29, -7.94, 9.75], [-4.07, -1.55, 10.49], [-14.25, -4.72, 10.75], [-2.04, -0.01, 11.26], [-14.25, -7.31, 11.38], [-4.07, -3.64, 12.11], [-14.25, -10.0, 14.26], [-4.07, -6.33, 15.0], [-2.04, -1.79, 15.11], [-16.28, -8.92, 15.61], [-4.07, -0.24, 15.89], [-14.25, -5.72, 16.63], [-2.04, -3.38, 17.29], [-16.28, -8.85, 18.03], [-4.07, -0.17, 18.31], [-14.25, -7.3, 18.8], [-4.07, -2.76, 18.92], [-16.28, -10.94, 19.65], [-4.07, -5.45, 21.81], [-2.04, -1.78, 22.54], [-13.89, -8.96, 22.31], [-14.27, -4.42, 23.31], [-16.17, -7.76, 22.84], [-4.07, -1.02, 24.07], [-14.32, -10.52, 24.32], [-14.37, -4.12, 25.87], [-15.95, -7.71, 25.19], [-4.53, -2.19, 26.56], [-16.45, -10.15, 26.11], [-13.68, -6.86, 26.4], [-6.68, -8.3, 39.43], [-9.94, -8.3, 39.0], [-8.09, -9.98, 36.88], [-11.35, -9.98, 36.45], [-9.47, -8.29, 34.2], [-6.63, -9.98, 33.79], [-10.86, -10.07, 31.17], [-8.12, -8.24, 31.05], [-6.31, -10.11, 29.06], [-9.79, -9.79, 27.66], [-12.79, -9.99, 39.43], [-16.05, -9.99, 39.0], [-14.19, -11.68, 36.88], [-17.46, -11.68, 36.45], [-15.58, -9.98, 34.2], [-12.74, -11.67, 33.79], [-17.03, -11.7, 31.56], [-14.22, -9.93, 31.03], [-12.52, -11.71, 28.69], [-15.68, -11.69, 28.58], [-6.68, -1.53, 39.43], [-9.94, -1.53, 39.0], [-8.09, -3.22, 36.88], [-11.35, -3.22, 36.45], [-9.47, -1.52, 34.2], [-6.63, -3.21, 33.79], [-10.92, -3.3, 31.44], [-8.12, -1.49, 31.16], [-6.33, -3.08, 28.82], [-9.55, -3.26, 28.39], [-6.68, -11.68, 39.43], [-9.94, -11.68, 39.0], [-1.98, -1.53, 36.88], [-5.25, -1.52, 36.45], [-9.47, -11.67, 34.2], [-12.74, -1.52, 33.79], [-4.91, -1.54, 31.63], [-8.01, -11.68, 31.41], [-12.4, -1.6, 29.02], [-3.42, -1.04, 28.98], [-6.68, -4.92, 39.43], [-9.94, -4.91, 39.0], [-8.09, -6.6, 36.88], [-11.35, -6.6, 36.45], [-9.47, -4.91, 34.2], [-6.63, -6.6, 33.79], [-10.97, -6.62, 31.41], [-8.12, -4.87, 31.2], [-6.19, -6.28, 29.09], [-9.58, -6.45, 28.39], [-12.79, -3.22, 39.43], [-3.83, -3.22, 39.0], [-14.19, -4.91, 36.88], [-5.25, -4.91, 36.45], [-3.37, -3.22, 34.2], [-12.74, -4.9, 33.79], [-4.79, -4.82, 31.53], [-1.94, -3.2, 31.21], [-12.48, -4.92, 28.47], [-3.37, -4.44, 28.54], [-12.79, -6.61, 39.43], [-3.83, -6.6, 39.0], [-14.19, -8.29, 36.88], [-5.25, -8.29, 36.45], [-3.37, -6.6, 34.2], [-12.74, -8.29, 33.79], [-4.84, -8.26, 31.5], [-14.19, -6.56, 31.09], [-12.43, -8.33, 28.71], [-15.73, -8.1, 28.43]], "largest_force_eV_per_A": 0.042}, "notes_on_the_results": {"warnings": ["The joined cell has rearranged, moving an atom of Te in GaTe by 3.2 Å, and another search could end elsewhere.", "The crystals have begun to react or mix, and the values include that. These atoms have lost at least half of their shortest bonds to their own crystal, and are bonded to the other: 2 Te of GaTe (from Ga to Lu)."]}, "run_times": ["structure search with the learned potential PET-MAD and D3 (178 atoms): 387 s on 16 vCPUs (Intel Xeon).", "r²SCAN+rVV10 potentials and edges of a bulk crystal in our DFT code (12 atoms): 12 s on 16 vCPUs (Intel Xeon).", "HSE06 band edges of a bulk crystal in our DFT code (12 atoms): 23 s on 16 vCPUs (Intel Xeon).", "r²SCAN+rVV10 relaxation of a slab in our DFT code, 2 runs (70 to 178 atoms): 743 to 5,306 s each on 16 vCPUs (Intel Xeon).", "r²SCAN+rVV10 single point of a slab in our DFT code (178 atoms): 3,632 s on 60 vCPUs (AMD EPYC).", "r²SCAN+rVV10 relaxation of a slab in our DFT code (108 atoms): 131 s on 16 vCPUs (AMD EPYC).", "r²SCAN+rVV10 single point of a slab in our DFT code (108 atoms): 173 s on 16 vCPUs (AMD EPYC).", "r²SCAN+rVV10 single point of a slab in our DFT code (70 atoms): 1,080 s on 16 vCPUs (Intel Xeon)."]}